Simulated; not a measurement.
{"subject": "Diffusion of the Ru interstitial along the Σ7 (321)[-111] symmetric tilt boundary of RuAl (CsCl type)", "series": ["Interstitials diffusing along the Σ7 (321)[-111] symmetric tilt boundary of RuAl (CsCl type), in which the moving element changes", "Diffusion of the Ru interstitial along grain boundaries of RuAl (CsCl type), in which the boundary changes"], "method": "Plane-wave PAW r²SCAN, at a cutoff of 450 eV, with no spin–orbit coupling, zero-point energy, tunnelling or entropy. The periodic cell has 180 sites and one defect, 9.4 Å from its images. Its size is fixed, as are the atoms at its second boundary, 12.2 Å away. The perfect crystal's cell has 128 sites, and meshes that are about as dense. A learned potential proposed the defect's forms and the hops between them, some of several atoms at once, within about 4.5 Å of the boundary. An optimiser of ours then relaxed on r²SCAN's forces the forms that might be lowest, and the forms and saddles of the lowest routes, aiming at 0.03 eV/Å, on 4 k-points and with a Gaussian smearing of 0.25 eV. Those runs had no spin. Hops in which atoms pass from site to site in a ring round the cell, or that take an antisite about half its width from the rest of the defect, were left out. Each relaxed hop was traced from end to end, in steps that move no atom by more than about 1 Å, so a short one may have no points but its ends and its top. No frequencies were calculated. Each energy is a single point on 23 k-points, with a search for lower electronic states, extrapolated from a smearing of 0.15 eV. There the program solves a few k-points and interpolates to the rest, and the search's trials take a coarser mesh. The other methods are such single points on r²SCAN's deciding structures, on 23 k-points, scaled to their own volume of RuAl: PBEsol (360 eV, lengths × 0.9975) and RPBE (360 eV, lengths × 1.0131). Lengths, charges and moments are r²SCAN's. A route is a chain of hops that carries the defect on without end, at least partly along the named direction, and its migration barrier is its highest point over that defect's lowest form. Forms with Ru on the other element's site, beside an extra atom of that, were sought too, and a barrier counts from one if it's lowest. Hops to them weren't sought systematically, though any that turned up count, and that atom wasn't followed away. The clean boundary has the crystal's composition, and a strongly bound defect may mean that a real one doesn't. Each migration barrier counts from the lowest state in its own cell, so where the boundary binds the mover it can have a higher one than the crystal and still carry more.", "known_errors": "In random cases without a gap, a second search, twice as hard and on another potential, changed the easiest direction's value by 0.03 eV on average (2% of the mean value), and by over 0.1 eV in 4 of 32, and the other direction's by 0.02 eV on average (1% of the mean value), and by over 0.1 eV in 3 of 32. In tests, mostly of metals' grain boundaries, a new search in a cell of about twice the area changed the easiest direction's value by 0.15 eV on average (8% of the mean value), and by over 0.1 eV in 7 of 12, and the other direction's by 0.13 eV on average (6% of the mean value), and by over 0.1 eV in 3 of 11. One ordered boundary or interface at 0 K isn't a real one, which is more disordered and has many routes.", "lab_check": "Too few measurements could be compared to pass or fail our migration barriers in conducting compounds. The mean error of r²SCAN was 1.56 eV for 3 loosely measured activation energies of guests in films of TiN (205% of their size, with all of ours too high). Such measurements disagree widely, and a film may have open gaps between its grains.", "clean_boundary": {"method": "r²SCAN", "crystal": "CsCl type", "sigma": 7, "disorientation_deg": 38.21, "energy_J_m2": 1.542, "excess_volume_A": 0.24, "work_of_separation_J_m2": 3.82, "roomiest_hole_radius_A": 1.94, "roomiest_hole_radius_in_the_bulk_A": 1.67, "repeat_in_coincidence_cells": 1, "found_by": "A search of 764 trials on interatomic potentials, ranked by the learned PET-MAD, varied the grains' slide, the boundary's number of atoms and its repeat, at the crystal's composition. r²SCAN relaxed the lowest candidates, and this is the lowest of those that ended soundly, or the simplest that ties with it."}, "doubts": ["Some of these results are doubtful; see the notes after them."], "in_the_perfect_crystal": [{"defect": "the Ru interstitial", "searched": {"PET-MAD": {"starts": 88, "forms": 2, "paths": 24}, "r²SCAN": {"forms": 2, "paths": 1}}, "forms": [{"form": "A", "atoms_between_sites": ["Ru", "Ru"], "Ru_atom_farthest_off_a_site": {"neighbours_A": {"Ru": [2.31, 2.36], "Al": [2.44, 2.44, 2.44, 2.44]}, "next_atom_beyond_those_A": 3.05, "Voronoi_volume_A3": 13.1, "from_the_nearest_Ru_site_A": 1.16, "Bader_charge_e": -1.37}, "host_atoms_well_off_their_sites": 2, "over_the_lowest_form_eV": {"r²SCAN": 0.0}}], "main_hops": [{"hop": 1, "between_forms": ["A", "A"], "atoms_that_move_A": [["Ru", 1.3], ["Ru", 1.3], ["Ru", 1.16], ["Ru", 1.16], ["Ru", 1.06]], "Ru_at_the_top": {"neighbours_A": {"Ru": [2.34, 2.37], "Al": [2.47, 2.47, 2.47, 2.47]}, "next_atom_beyond_those_A": 3.0, "Voronoi_volume_A3": 13.3, "Bader_charge_e": -1.35}, "top_over_its_two_ends_eV": {"r²SCAN": [0.07, 0.07]}, "top_over_the_lowest_form_eV": {"r²SCAN": 0.07}}], "lowest_route_in_any_direction": {"hops_in_a_repeat": 1, "repeat_A": 5.97, "highest_hop": 1, "migration_barrier_eV": {"r²SCAN": 0.07, "PBEsol": 0.07, "RPBE": 0.06}}}], "at_the_boundary": [{"defect": "the Ru interstitial", "searched": {"PET-MAD": {"starts": 367, "forms": 18, "paths": 506}, "r²SCAN": {"forms": 6, "paths": 5, "further_tops_looked_at": 14}}, "forms": [{"form": "A", "atoms_between_sites": ["Al", "Ru"], "Ru_atom_farthest_off_a_site": {"height_A": 1.01, "neighbours_A": {"Al": [2.27, 2.56, 2.75], "Ru": [2.32, 2.45, 2.56, 2.71, 2.73]}, "next_atom_beyond_those_A": 3.07, "Voronoi_volume_A3": 13.5, "from_the_nearest_Ru_site_A": 1.94, "Bader_charge_e": -0.94}, "host_atoms_well_off_their_sites": 2, "over_the_lowest_form_eV": {"r²SCAN": 0.0}}, {"form": "B", "atoms_between_sites": ["Ru", "Ru"], "Ru_atom_farthest_off_a_site": {"height_A": 1.12, "neighbours_A": {"Ru": [2.24, 2.38, 2.78, 2.82, 2.97], "Al": [2.4, 2.42, 2.6, 2.68, 2.81, 2.99]}, "next_atom_beyond_those_A": 3.64, "Voronoi_volume_A3": 12.9, "from_the_nearest_Ru_site_A": 1.35, "Bader_charge_e": -1.37}, "host_atoms_well_off_their_sites": 2, "over_the_lowest_form_eV": {"r²SCAN": 0.17}}, {"form": "C", "atoms_between_sites": ["Al", "Ru"], "Ru_atom_farthest_off_a_site": {"height_A": 1.16, "neighbours_A": {"Ru": [2.27, 2.44, 2.51, 2.55, 2.84], "Al": [2.29, 2.65, 2.72, 2.75]}, "next_atom_beyond_those_A": 3.08, "Voronoi_volume_A3": 12.9, "from_the_nearest_Ru_site_A": 1.74, "Bader_charge_e": -1.1}, "host_atoms_well_off_their_sites": 1, "over_the_lowest_form_eV": {"r²SCAN": 0.17}}, {"form": "D", "atoms_between_sites": ["Al", "Ru"], "Ru_atom_farthest_off_a_site": {"height_A": 0.97, "neighbours_A": {"Al": [2.27, 2.56, 2.75], "Ru": [2.28, 2.5, 2.53, 2.62, 2.64]}, "next_atom_beyond_those_A": 2.96, "Voronoi_volume_A3": 13.2, "from_the_nearest_Ru_site_A": 1.78, "Bader_charge_e": -0.98}, "host_atoms_well_off_their_sites": 2, "over_the_lowest_form_eV": {"r²SCAN": 0.2}}, {"form": "E", "atoms_between_sites": ["Al", "Ru"], "Ru_atom_farthest_off_a_site": {"height_A": 0.77, "neighbours_A": {"Ru": [2.28, 2.4, 2.56], "Al": [2.31, 2.43, 2.59]}, "next_atom_beyond_those_A": 2.86, "Voronoi_volume_A3": 13.5, "from_the_nearest_Ru_site_A": 1.69, "Bader_charge_e": -1.08}, "host_atoms_well_off_their_sites": 1, "over_the_lowest_form_eV": {"r²SCAN": 0.22}}], "main_hops": [{"hop": 1, "between_forms": ["A", "E"], "atoms_that_move_A": [["Ru", 1.76], ["Ru", 1.43], ["Al", 1.31]], "Ru_at_the_top": {"height_A": 0.83, "neighbours_A": {"Ru": [2.33, 2.48, 2.61], "Al": [2.37, 2.54, 2.55, 2.85, 2.92]}, "next_atom_beyond_those_A": 3.2, "Voronoi_volume_A3": 14.3, "Bader_charge_e": -1.27}, "top_over_its_two_ends_eV": {"r²SCAN": [0.27, 0.05]}, "top_over_the_lowest_form_eV": {"r²SCAN": 0.27}}, {"hop": 2, "between_forms": ["B", "A"], "atoms_that_move_A": [["Ru", 2.24], ["Al", 1.45], ["Ru", 0.97]], "Ru_at_the_top": {"height_A": 1.23, "neighbours_A": {"Ru": [2.28, 2.37, 2.67], "Al": [2.42, 2.45, 2.51, 2.69]}, "next_atom_beyond_those_A": 3.07, "Voronoi_volume_A3": 13.7, "Bader_charge_e": -1.34}, "top_over_its_two_ends_eV": {"r²SCAN": [0.21, 0.37]}, "top_over_the_lowest_form_eV": {"r²SCAN": 0.37}}, {"hop": 3, "between_forms": ["B", "C"], "atoms_that_move_A": [["Ru", 2.26]], "Ru_at_the_top": {"height_A": 1.04, "neighbours_A": {"Ru": [2.28, 2.35, 2.59], "Al": [2.43, 2.44, 2.51, 2.74]}, "next_atom_beyond_those_A": 3.0, "Voronoi_volume_A3": 13.5, "Bader_charge_e": -1.35}, "top_over_its_two_ends_eV": {"r²SCAN": [0.22, 0.22]}, "top_over_the_lowest_form_eV": {"r²SCAN": 0.39}}, {"hop": 4, "between_forms": ["C", "E"], "atoms_that_move_A": [["Ru", 1.4]], "Ru_at_the_top": {"height_A": 0.88, "neighbours_A": {"Al": [2.27, 2.49, 2.58], "Ru": [2.36, 2.4, 2.46, 2.56, 2.75]}, "next_atom_beyond_those_A": 3.39, "Voronoi_volume_A3": 13.1, "Bader_charge_e": -1.03}, "top_over_its_two_ends_eV": {"r²SCAN": [0.25, 0.2]}, "top_over_the_lowest_form_eV": {"r²SCAN": 0.41}}, {"hop": 5, "between_forms": ["B", "C"], "atoms_that_move_A": [["Ru", 3.02], ["Ru", 3.01], ["Ru", 2.21]], "Ru_at_the_top": {"height_A": 1.94, "neighbours_A": {"Al": [2.27, 2.37, 2.44, 2.46], "Ru": [2.47, 2.49]}, "next_atom_beyond_those_A": 2.93, "Voronoi_volume_A3": 13.4, "Bader_charge_e": -1.6}, "top_over_its_two_ends_eV": {"r²SCAN": [1.32, 1.32]}, "top_over_the_lowest_form_eV": {"r²SCAN": 1.49}}], "lowest_route_along_[-111]": {"hops_in_a_repeat": 4, "repeat_A": {"[-111]": 5.17, "[1-45]": 0.0}, "highest_hop": 4, "migration_barrier_eV": {"r²SCAN": 0.41, "PBEsol": 0.41, "RPBE": 0.36}}, "lowest_route_along_[1-45]": {"hops_in_a_repeat": 2, "repeat_A": {"[-111]": 6.89, "[1-45]": 6.44}, "highest_hop": 5, "migration_barrier_eV": {"r²SCAN": 1.49, "PBEsol": 1.66, "RPBE": 1.46}}}], "result": {"in the perfect crystal": {"migration_barrier_eV": {"r²SCAN": 0.07, "PBEsol": 0.07, "RPBE": 0.06}}, "along [-111]": {"migration_barrier_eV": {"r²SCAN": 0.41, "PBEsol": 0.41, "RPBE": 0.36}}, "along [1-45]": {"migration_barrier_eV": {"r²SCAN": 1.49, "PBEsol": 1.66, "RPBE": 1.46}}, "segregation_energy_eV_negative_if_bound": {"r²SCAN": -3.26, "PBEsol": -3.64, "RPBE": -3.24}, "easiest_top_over_the_lowest_state_in_the_perfect_crystal_eV": {"r²SCAN": -2.84, "PBEsol": -3.23, "RPBE": -2.88}, "easiest_direction_less_the_perfect_crystal_eV": {"r²SCAN": 0.34, "PBEsol": 0.34, "RPBE": 0.29}, "agreement": "The methods agree on the sign. In r²SCAN, PBEsol and RPBE the migration barrier is higher along the boundary. They span 0.05 eV, or 15% of the largest.", "with_the_segregation_energy_counted": {"about": "That difference plus the segregation energy is the change in the activation energy of the flux that this defect carries, while it's dilute and in equilibrium with the perfect crystal. A strongly bound one soon fills its sites, and then gains less. Another defect may carry more.", "easiest_direction_less_the_perfect_crystal_eV": {"r²SCAN": -2.91, "PBEsol": -3.3, "RPBE": -2.94}, "agreement": "The methods agree on the sign. In r²SCAN, PBEsol and RPBE that flux has a lower activation energy along the boundary. They span 0.39 eV, or 12% of the largest."}, "log10_rates": {"about": "The common logarithm of (kT/h) exp(−E/kT), per second, with that migration barrier as E. The prefactor is assumed, and entropies and correlation are left out, so it may be off by a few powers of ten. It's for a defect that is already there.", "at_100_C": {"easiest direction": {"r²SCAN": 7.4, "PBEsol": 7.4, "RPBE": 8.0, "spread": 0.6}, "perfect crystal": {"r²SCAN": 11.9, "PBEsol": 11.9, "RPBE": 12.1, "spread": 0.2}}, "at_400_C": {"easiest direction": {"r²SCAN": 10.1, "PBEsol": 10.1, "RPBE": 10.5, "spread": 0.4}, "perfect crystal": {"r²SCAN": 12.6, "PBEsol": 12.6, "RPBE": 12.7, "spread": 0.1}}}}, "structures": {"of": "the Ru interstitial, at the boundary, relaxed in r²SCAN", "cell_A": [[8.6113, -6.4441, 0.0], [6.889, 6.4441, 0.0], [0.0, 0.0, 24.3946]], "boundary_at_z_A": 12.2, "symbols": "Al Al Al Al Al Al Al Al Al Al Al Al Ru Ru Ru Ru Ru Ru Ru Ru Ru Ru Ru Ru Al Al Al Al Al Al Al Al Al Al Al Al Al Al Al Al Al Al Al Al Al Al Al Al Al Al Al Al Al Al Al Al Al Al Al Al Al Al Al Al Al Al Al Al Al Al Al Al Al Al Al Al Al Al Al Al Al Al Al Al Al Al Al Al Al Al Al Al Al Al Al Al Al Al Al Al Al Al Ru Ru Ru Ru Ru Ru Ru Ru Ru Ru Ru Ru Ru Ru Ru Ru Ru Ru Ru Ru Ru Ru Ru Ru Ru Ru Ru Ru Ru Ru Ru Ru Ru Ru Ru Ru Ru Ru Ru Ru Ru Ru Ru Ru Ru Ru Ru Ru Ru Ru Ru Ru Ru Ru Ru Ru Ru Ru Ru Ru Ru Ru Ru Ru Ru Ru Ru Ru Ru Ru Ru Ru Ru Ru Ru Ru Ru Ru Ru", "lowest_form_A": [[2.59, 5.36, 1.29], [2.49, 5.55, 22.92], [6.0, 3.39, 24.08], [4.2, 0.96, 24.32], [7.76, 5.36, 1.29], [7.66, 5.55, 22.92], [11.16, 3.39, 24.08], [9.37, 0.96, 24.32], [12.93, 5.36, 1.29], [12.82, 5.55, 22.92], [16.33, 3.39, 24.08], [14.54, 0.96, 24.32], [5.15, 5.4, 1.2], [5.05, 5.54, 22.98], [3.42, 3.36, 24.21], [1.65, 1.0, 24.38], [10.31, 5.4, 1.2], [10.21, 5.54, 22.98], [8.59, 3.36, 24.21], [6.82, 1.0, 24.38], [15.48, 5.4, 1.2], [15.38, 5.54, 22.98], [13.75, 3.36, 24.21], [11.98, 1.0, 24.38], [2.76, 1.29, 2.17], [4.24, 3.58, 2.74], [6.06, 5.88, 3.62], [0.93, 1.74, 4.47], [2.57, 4.02, 5.13], [4.34, 6.32, 5.98], [4.38, 2.19, 6.82], [6.06, 4.49, 7.55], [0.9, 0.32, 8.37], [2.72, 2.66, 9.23], [4.27, 4.89, 9.89], [4.39, 0.88, 10.69], [0.84, 3.02, 11.89], [2.6, 5.5, 12.12], [4.3, 1.09, 13.44], [4.16, 5.17, 14.38], [2.65, 2.87, 14.97], [0.83, 0.57, 15.84], [5.96, 4.7, 16.7], [4.31, 2.43, 17.38], [2.55, 0.11, 18.24], [2.52, 4.23, 19.06], [0.85, 1.95, 19.78], [6.0, 6.1, 20.61], [4.18, 3.75, 21.46], [2.63, 1.51, 22.11], [7.92, 1.3, 2.14], [9.41, 3.58, 2.72], [11.22, 5.88, 3.61], [6.1, 1.76, 4.44], [7.74, 4.02, 5.12], [9.51, 6.34, 5.99], [9.47, 2.18, 6.64], [11.24, 4.58, 7.48], [6.08, 0.35, 8.37], [7.85, 2.66, 9.16], [9.43, 4.96, 9.82], [9.49, 0.72, 10.64], [6.0, 3.08, 11.92], [7.75, 5.54, 12.15], [9.52, 1.06, 13.54], [9.34, 5.12, 14.38], [7.79, 2.88, 15.05], [6.08, 0.68, 15.94], [11.12, 4.69, 16.79], [9.46, 2.43, 17.49], [7.73, 0.12, 18.26], [7.69, 4.26, 19.09], [6.01, 1.95, 19.8], [11.16, 6.12, 20.62], [9.34, 3.74, 21.48], [7.79, 1.51, 22.13], [13.1, 1.29, 2.17], [14.57, 3.58, 2.74], [16.39, 5.86, 3.61], [11.27, 1.75, 4.46], [12.91, 4.03, 5.13], [14.68, 6.34, 5.96], [14.72, 2.19, 6.83], [16.38, 4.5, 7.53], [11.24, 0.21, 8.33], [13.11, 2.69, 9.22], [14.61, 4.97, 9.87], [14.72, 0.86, 10.68], [11.56, 3.49, 13.2], [12.93, 5.53, 12.18], [14.64, 1.08, 13.49], [14.52, 5.21, 14.48], [13.0, 2.85, 15.19], [11.2, 0.56, 15.85], [16.31, 4.7, 16.71], [14.66, 2.42, 17.4], [12.9, 0.09, 18.23], [12.85, 4.25, 19.1], [11.17, 1.94, 19.82], [16.33, 6.1, 20.61], [14.51, 3.75, 21.47], [12.96, 1.5, 22.11], [5.3, 1.3, 2.06], [1.65, 3.54, 2.68], [3.46, 5.88, 3.6], [3.51, 1.76, 4.44], [5.18, 4.04, 5.15], [1.76, 6.32, 5.96], [1.78, 2.19, 6.82], [3.48, 4.44, 7.54], [3.5, 0.36, 8.37], [5.28, 2.66, 9.25], [1.71, 4.86, 9.96], [1.83, 0.89, 10.77], [3.43, 3.09, 12.01], [5.15, 5.5, 12.14], [1.75, 1.06, 13.42], [1.61, 5.15, 14.31], [5.22, 2.9, 14.9], [3.42, 0.58, 15.84], [3.39, 4.69, 16.67], [1.71, 2.41, 17.39], [5.13, 0.12, 18.25], [5.11, 4.24, 19.07], [3.42, 1.96, 19.79], [3.4, 6.08, 20.61], [1.61, 3.76, 21.48], [5.19, 1.52, 22.19], [10.48, 1.29, 2.06], [6.82, 3.55, 2.67], [8.63, 5.88, 3.61], [8.66, 1.75, 4.37], [10.35, 4.05, 5.13], [6.93, 6.33, 6.0], [6.92, 2.2, 6.79], [8.66, 4.45, 7.53], [8.67, 0.38, 8.32], [10.5, 2.6, 8.9], [6.89, 4.9, 9.96], [7.0, 0.93, 10.82], [8.56, 3.16, 12.41], [10.33, 5.46, 12.13], [6.94, 1.05, 13.46], [6.77, 5.14, 14.31], [10.34, 2.88, 15.14], [8.63, 0.59, 15.9], [8.55, 4.71, 16.7], [6.88, 2.45, 17.45], [10.31, 0.1, 18.24], [10.28, 4.25, 19.12], [8.58, 1.96, 19.83], [8.57, 6.09, 20.62], [6.77, 3.77, 21.49], [10.36, 1.51, 22.2], [15.64, 1.3, 2.07], [11.99, 3.54, 2.68], [13.79, 5.88, 3.6], [13.84, 1.76, 4.44], [15.51, 4.03, 5.15], [12.1, 6.36, 5.97], [12.11, 2.19, 6.83], [13.81, 4.49, 7.54], [13.81, 0.34, 8.37], [15.63, 2.67, 9.24], [12.04, 4.9, 9.94], [10.68, 2.92, 11.19], [13.68, 3.05, 11.82], [15.46, 5.39, 12.21], [12.08, 1.1, 13.38], [12.0, 5.35, 14.51], [15.56, 2.91, 14.91], [13.77, 0.56, 15.84], [13.73, 4.72, 16.73], [12.05, 2.39, 17.48], [15.47, 0.11, 18.23], [15.45, 4.24, 19.08], [13.76, 1.95, 19.8], [13.74, 6.08, 20.62], [11.94, 3.76, 21.49], [15.53, 1.51, 22.19], [3.5, 7.3, 10.67]], "top_of_the_easiest_route_A": [[2.59, 5.36, 1.29], [2.49, 5.55, 22.92], [6.0, 3.39, 24.08], [4.2, 0.96, 24.32], [7.76, 5.36, 1.29], [7.66, 5.55, 22.92], [11.16, 3.39, 24.08], [9.37, 0.96, 24.32], [12.93, 5.36, 1.29], [12.82, 5.55, 22.92], [16.33, 3.39, 24.08], [14.54, 0.96, 24.32], [5.15, 5.4, 1.2], [5.05, 5.54, 22.98], [3.42, 3.36, 24.21], [1.65, 1.0, 24.38], [10.31, 5.4, 1.2], [10.21, 5.54, 22.98], [8.59, 3.36, 24.21], [6.82, 1.0, 24.38], [15.48, 5.4, 1.2], [15.38, 5.54, 22.98], [13.75, 3.36, 24.21], [11.98, 1.0, 24.38], [2.75, 1.3, 2.15], [4.23, 3.59, 2.73], [6.05, 5.9, 3.61], [0.92, 1.77, 4.45], [2.57, 4.04, 5.12], [4.33, 6.35, 5.98], [4.31, 2.2, 6.68], [6.04, 4.56, 7.5], [0.9, 0.38, 8.36], [2.65, 2.69, 9.2], [4.27, 4.99, 9.84], [4.34, 0.83, 10.64], [0.88, 3.09, 11.86], [2.66, 5.5, 12.11], [4.32, 1.05, 13.51], [4.16, 5.1, 14.37], [2.66, 2.86, 15.0], [0.93, 0.66, 15.94], [5.96, 4.66, 16.81], [4.32, 2.4, 17.46], [2.58, 0.11, 18.26], [2.53, 4.24, 19.09], [0.85, 1.94, 19.8], [6.0, 6.1, 20.62], [4.18, 3.74, 21.49], [2.63, 1.5, 22.12], [7.93, 1.3, 2.17], [9.4, 3.59, 2.74], [11.22, 5.88, 3.61], [6.09, 1.76, 4.45], [7.73, 4.05, 5.12], [9.5, 6.36, 5.96], [9.54, 2.22, 6.83], [11.2, 4.51, 7.53], [6.07, 0.3, 8.37], [7.86, 2.7, 9.19], [9.44, 4.98, 9.83], [9.54, 0.86, 10.66], [5.68, 3.1, 11.13], [7.77, 5.58, 12.16], [9.54, 1.1, 13.48], [9.35, 5.21, 14.45], [7.89, 2.82, 15.24], [6.04, 0.52, 15.9], [11.15, 4.7, 16.71], [9.5, 2.39, 17.41], [7.74, 0.07, 18.23], [7.69, 4.23, 19.09], [6.02, 1.93, 19.82], [11.16, 6.09, 20.62], [9.35, 3.74, 21.46], [7.8, 1.5, 22.11], [13.09, 1.3, 2.17], [14.57, 3.59, 2.74], [16.39, 5.89, 3.62], [11.26, 1.76, 4.46], [12.9, 4.04, 5.14], [14.66, 6.35, 5.98], [14.7, 2.22, 6.83], [16.36, 4.51, 7.54], [11.22, 0.34, 8.36], [13.04, 2.7, 9.23], [14.6, 4.96, 9.9], [14.7, 0.89, 10.69], [11.31, 3.05, 11.95], [12.95, 5.5, 12.12], [14.66, 1.09, 13.45], [14.5, 5.07, 14.39], [12.99, 2.84, 14.97], [11.18, 0.55, 15.83], [16.31, 4.68, 16.7], [14.66, 2.4, 17.39], [12.9, 0.09, 18.23], [12.86, 4.22, 19.07], [11.19, 1.93, 19.78], [16.34, 6.09, 20.61], [14.51, 3.74, 21.46], [12.97, 1.5, 22.11], [5.31, 1.3, 2.06], [1.64, 3.56, 2.68], [3.46, 5.89, 3.6], [3.49, 1.77, 4.39], [5.17, 4.06, 5.13], [1.75, 6.35, 5.99], [1.76, 2.22, 6.8], [3.45, 4.49, 7.53], [3.47, 0.38, 8.33], [5.2, 2.63, 8.95], [1.71, 4.94, 9.95], [1.83, 0.92, 10.78], [3.39, 3.06, 12.12], [5.22, 5.46, 12.17], [1.76, 1.06, 13.45], [1.61, 5.12, 14.29], [6.79, 3.38, 13.08], [3.48, 0.58, 15.88], [3.41, 4.68, 16.68], [1.74, 2.43, 17.44], [5.15, 0.08, 18.26], [5.12, 4.23, 19.11], [3.43, 1.95, 19.82], [3.41, 6.08, 20.62], [1.61, 3.76, 21.49], [5.2, 1.5, 22.2], [10.47, 1.31, 2.07], [6.81, 3.55, 2.68], [8.62, 5.89, 3.6], [8.67, 1.77, 4.44], [10.34, 4.05, 5.15], [6.92, 6.36, 5.98], [6.94, 2.21, 6.8], [8.63, 4.5, 7.51], [8.64, 0.37, 8.36], [10.46, 2.68, 9.23], [6.89, 4.97, 9.9], [6.95, 0.92, 10.76], [8.73, 3.15, 11.75], [10.3, 5.4, 12.17], [6.94, 0.97, 13.5], [6.78, 5.3, 14.52], [10.42, 2.9, 14.93], [8.63, 0.51, 15.83], [8.57, 4.72, 16.72], [6.89, 2.37, 17.47], [10.32, 0.09, 18.22], [10.29, 4.23, 19.08], [8.6, 1.94, 19.8], [8.57, 6.08, 20.62], [6.78, 3.76, 21.49], [10.36, 1.5, 22.19], [15.63, 1.31, 2.06], [11.98, 3.56, 2.68], [13.79, 5.89, 3.6], [13.84, 1.78, 4.44], [15.5, 4.05, 5.15], [12.09, 6.34, 5.97], [12.11, 2.22, 6.82], [13.8, 4.49, 7.55], [13.81, 0.39, 8.36], [15.59, 2.69, 9.26], [12.03, 4.91, 9.96], [12.14, 0.92, 10.76], [13.83, 3.1, 12.0], [15.52, 5.5, 12.18], [12.12, 1.03, 13.41], [11.94, 5.13, 14.3], [15.58, 2.87, 14.93], [13.77, 0.56, 15.84], [13.73, 4.65, 16.68], [12.05, 2.39, 17.4], [15.48, 0.1, 18.25], [15.45, 4.23, 19.07], [13.76, 1.95, 19.79], [13.74, 6.07, 20.61], [11.95, 3.75, 21.48], [15.52, 1.51, 22.19], [5.25, 2.86, 15.05]]}, "notes_on_the_results": {"doubts": ["For the Ru interstitial, at the boundary: its highest hop along [1-45] moves 3 atoms at once, by 8.2 Å in all, in a cell only 9.4 Å wide, so its barrier may depend on that width."]}, "run_times": ["search for forms and paths on the learned potential PET-MAD (181 atoms): 6,196 s on 16 vCPUs (AMD EPYC).", "r²SCAN relaxations of forms, paths and saddles in the DFT code, 18 runs (129 to 181 atoms): 261 to 3,217 s each on 8 vCPUs (AMD EPYC, Intel Xeon).", "search for forms and paths on the learned potential PET-MAD, 8 runs (129 to 181 atoms): 3 to 987 s each on 8 vCPUs (AMD EPYC, Intel Xeon).", "r²SCAN single point, with a search for lower electronic states, in the DFT code, 10 runs (180 to 181 atoms): 736 to 2,052 s each on 16 vCPUs (AMD EPYC, AMD EPYC 9755, Intel Xeon).", "r²SCAN single point, with a search for lower electronic states, in the DFT code (181 atoms): 75 s on one H100.", "PBEsol stresses of the perfect crystal, for its lattice, in the DFT code (2 atoms): 5 s on 16 vCPUs (AMD EPYC).", "PBEsol single point, with a search for lower electronic states, in the DFT code, 4 runs (181 atoms): 21 to 28 s each on one H100.", "RPBE stresses of the perfect crystal, for its lattice, in the DFT code (2 atoms): 5 s on 16 vCPUs (AMD EPYC).", "RPBE single point, with a search for lower electronic states, in the DFT code, 4 runs (181 atoms): 21 to 27 s each on one H100.", "PBEsol single point, with a search for lower electronic states, in the DFT code (180 atoms): 395 s on 16 vCPUs (Intel Xeon).", "RPBE single point, with a search for lower electronic states, in the DFT code (180 atoms): 368 s on 16 vCPUs (AMD EPYC).", "r²SCAN single point, with a search for lower electronic states, in the DFT code, 3 runs (128 to 129 atoms): 28 to 35 s each on one H200.", "PBEsol single point, with a search for lower electronic states, in the DFT code, 3 runs (128 to 129 atoms): 17 to 22 s each on one H200.", "RPBE single point, with a search for lower electronic states, in the DFT code, 3 runs (128 to 129 atoms): 17 to 18 s each on one H200."]}